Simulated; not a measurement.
{"formula": "Rb6MnS4", "space_group": "P6_3mc", "property": "orbital make-up of the electronic states", "method": {"name": "r²SCAN+rVV10, with Löwdin's projections of the states", "program": "our DFT code", "known_error": "In our tests on 61 crystals, our DFT code and VASP agreed within 0.05 eV on a centre and 1 point on a share nine times in ten, but another choice of orbitals often changes a share by 10 to 60% of itself, and typically moves a centre by 0.1 eV, or by 0.3 for an early metal's d and 0.7 for a metal's p."}, "notes": ["Our DFT code projects the states on free atoms' orbitals, made orthogonal by Löwdin's method, and our own script averages over energy, so counts and shares are approximate.", "A shell's centre is the mean energy of the middle 80% of its filled states, over all its element's atoms, and its marks are the means around their 10% and 90% points. Its count includes its share of the bonds, so a formally empty shell has one too.", "Energies are from the valence-band top, and states are counted down to −12 eV, or −17 for Rb 4p and S 3p. A shell may have gaps between its marks, so its centre is a mean and needn't be a level. Weight in a distant band can pull a mark far out, and the centre too.", "The shares of the highest filled and the lowest empty state are means over any states that are degenerate with them. Those within 0.3 eV can differ, since a flatter band nearby can outweigh that state.", "These states are calculated without spin–orbit coupling, which would split Rb 4p.", "The remaining notes are on the crystal's structure and ground state.", "Without a U, the gap in r²SCAN+rVV10 of a compound with moments on an open d shell can be several times too narrow.", "r²SCAN+rVV10 can choose the wrong magnetic order, or give one to a crystal that really has none."], "caution": "Some of these results are doubtful; see the notes after them.", "structure": {"cell": {"a": 10.182, "c": 7.917}, "sites": [["Rb", "6c", 0.1466, 0.8534, 0], ["Rb", "6c", 0.471, 0.529, 0.3169], ["Mn", "2b", "1/3", "2/3", 0.7034], ["S", "2b", "1/3", "2/3", 0.0146], ["S", "6c", 0.1999, 0.8001, 0.6077]], "relaxed_in": "r²SCAN+rVV10", "starting_structure": "a guess, made by putting other elements into another crystal's structure, and relaxing or resizing it with learned potentials"}, "values": {"filled_shells": {"Rb 4p": {"electrons_per_atom": 6.0, "centre_eV": -11.24, "lower_mark_eV": -11.9, "upper_mark_eV": -10.7}, "Mn 3d": {"electrons_per_atom": 5.4, "centre_eV": -2.07, "lower_mark_eV": -2.8, "upper_mark_eV": -0.2}, "S 3p": {"electrons_per_atom": 5.4, "centre_eV": -1.41, "lower_mark_eV": -2.7, "upper_mark_eV": -0.5}}, "shares_within_0.3_eV_of_the_valence_band_top_percent": {"S 3p": 62, "Mn 3d": 30, "the rest": 9}, "shares_within_0.3_eV_of_the_conduction_band_bottom_percent": {"S 3p": 6, "Mn 3d": 2, "the rest": 92}, "shares_of_the_highest_filled_state_percent": {"S 3p": 67, "Mn 3d": 28, "the rest": 5}, "shares_of_the_lowest_empty_state_percent": {"S 3p": 2, "the rest": 98}}, "ground_state": {"method": "r²SCAN+rVV10", "program": "our DFT code", "energy_above_hull_meV_per_atom": 0, "magnetic_order": "antiferromagnetic"}, "notes_on_the_results": {"notes": ["The highest energy at which Rb 4p holds most of the states is −10.33 eV, and the next band begins 7.20 eV above that.", "The rest of the states lies in shells that aren't named, such as most elements' outer s, or in no orbital, as between the atoms. At the conduction-band bottom it is so large that the named shells are a poor description. Most metals' empty p shells aren't projected on, so their neighbours' counts and shares take in part of that weight.", "The remaining notes are on the crystal's structure and ground state.", "The spins lie 7.1 Å or more apart and hardly couple, so they would be paramagnetic at all but the lowest temperatures."]}, "run_times": {"this_property": ["Our DFT code, r²SCAN+rVV10 single point with density of states (44 atoms, 36 k-points, 168-point k-mesh for the density of states, spin-polarised): 18 min on 16 vCPUs (Intel Xeon)."]}}